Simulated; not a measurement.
{"property": "local vibrational modes of a defect", "host": "β-Ga₂O₃", "formula": "Ga2O3", "defect": "Ge on a site of Ga paired with an interstitial H", "symbol": "Ge_Ga–H_i", "charge": "0", "space_group_of_the_host": "C2/m", "series": ["Local modes of an interstitial H paired with another defect, in β-Ga₂O₃", "Local modes of Ge_Ga–H_i in β-Ga₂O₃, by charge", "Local modes of Ge_Ga–H_i(0) across hosts"], "method": "Every value is calculated by DFT, and not measured, in the plane-wave PAW program VASP 6.6.1, and is in the meta-GGA r²SCAN unless it's under another method's name. The cell has 80 sites, on the lattice of r²SCAN in our DFT code, with one mean-value k-point, a cutoff of 500 eV and the PAW files Ga_d_GW, Ge_d, H_GW and O_GW_new. Each run began with a rough one in PBEsol. The form and spin that it starts from were the lowest at this charge in HSE06, in a search of many sites, shapes and spins in our DFT code, on an earlier build, in which this charge is stable for some Fermi levels. That leaves out states whose carrier spreads into the host's bands. Such a search misses a lower form in about 4% of cases. r²SCAN relaxed that start, and moved the light atom (H#1) by ±0.02 Å along three axes. The other force constants began as the perfect supercell's in r²SCAN, with guessed springs for new bonds. Those that a local mode needs were then calculated, by further moves along it, until at least 95% of it lay along calculated moves. That analysis is by our own code. To compare methods, the screened hybrid HSE06 and the GGAs PBEsol and RPBE were each set to relax the defect in that cell, and to move it there along the highest of those modes, up to three (only the highest of a degenerate set), allowing for a small change in their shape. All keep that one lattice. Each method's own would change its values. A stretch's anharmonic levels solve Schrödinger's equation on r²SCAN's curve along that mode alone. That leaves out its coupling to bends, rotation and the neighbours' own motion, which matters most for H between two atoms or in a strong hydrogen bond. There is no dispersion term, spin–orbit coupling, temperature or zero-point expansion of the lattice.", "lab_check": "For modes of H, r²SCAN passed a check against 43 measured lines, mostly stretches, in Si, Ge, III–V and II–VI compounds and oxides. Taking the anharmonic fundamental where one is given, it was 3.3% off on average and 12% at worst, and its changes between defects in one host were 15% off, with the right sign in all 61 that were over 3%. Ten of those stretches have only a harmonic value, which was 5% too high on average. With the same anharmonic shifts, HSE06 was about 4% off (mostly too high), PBEsol 6% (mostly too low) and RPBE 3%. Over both H and heavier atoms, 45 isotope shifts were 4.6% off. Most of the measured lines were read in abstracts, reviews and tables, and no mode in a gap of the host's bands was among them.", "known_error": "In 95 defects in oxides, nitrides and other crystals with wide gaps, a cell of about twice this size changed local modes by 0.5% on average and 2.6% at most, but for one that relaxed otherwise. A 2×2×2 k-mesh changed those of about 120 defects by 0.2% on average and 3% at most. Harder PAW files at 950 eV changed 115 defects' modes by 0.5% on average and 7% at most. Moving every atom changed three defects' by at most 0.2%. A mode near a band's edge can count as local in one cell and not in another, and one can be missed if it's weakly localised, above all in a gap, or if it lies mostly on a displaced neighbour. Under 1,000 cm⁻¹ HSE06's values, which come from its forces, are now and then rough. ", "definitions": "A local mode here lies outside the perfect crystal's phonon bands (over 1% above their top, or in a gap and 2.5% clear of them), and has at least 30% of its kinetic energy on the light atoms and their neighbours. The defect's other atoms may have modes of their own, which are given apart, and only where they were calculated and lie over 2% above the bands. The point group is that of the atoms within about 3 Å of the defect, to 0.05 Å. Modes that it makes degenerate are given as one, at their mean, since the cell's shape and its k-points can split them, and can lower the point group too. Wavenumbers are harmonic unless they're called anharmonic, and are for each element's commonest isotope. Whether a mode shows in infrared absorption or Raman scattering isn't calculated. A light atom's force constants and own wavenumbers are with every other atom held, along its three principal axes, and aren't lines of a spectrum. Its quartiles are those of the wavenumbers among which its kinetic energy along that axis is shared once all atoms move. Inside the host's bands these are rough, since they rest mostly on the perfect crystal's force constants, and are no sharp lines. A small v is a vacancy.", "structure_in_r²SCAN": {"shape": "One Ge lies on a 4-fold site of Ga, with 1 H at 1.57 Å and 4 O at 1.82 to 1.86 Å. One H lies between the sites, with 1 Ge at 1.57 Å, 1 Ga at 1.82 Å and 1 O at 2.05 Å. Those two atoms are 1.57 Å apart.", "point_group": "C1", "atoms_Å": {"H#1": "0.000 0.000 0.000", "Ge#2": "0.927 -1.242 0.253", "Ga#3": "1.003 1.498 0.283"}, "largest_force_left_eV/Å": 0.007}, "electrons_in_r²SCAN": {"net_spin_μB": 0, "least_gap_within_one_spin_at_the_k_point_eV": 3.27, "energies_of_other_net_spins_above_it_unrelaxed_eV": {"2 μB": 3.53}}, "top_of_the_host's_phonon_bands_in_r²SCAN": "809 cm⁻¹, from the force constants of a perfect cell of 170 sites. Those lack the long-range field of the longest longitudinal optical waves, which may lie higher, or in a gap. Without that field a gap among the optical bands can also close, and a mode in it then isn't listed.", "local_modes": [{"r²SCAN_wavenumber_cm⁻¹": 2003, "degeneracy": 1, "lies": "148% above the host's phonon bands", "motion": "It mainly stretches Ge#2–H#1.", "shares_of_its_kinetic_energy": {"H#1": 0.98}, "moves_for_a_longest_of_1": {"H#1": "-0.59 0.79 -0.14"}, "changes_of_bonds_with_those_moves": {"H#1–Ge#2": 1.01, "H#1–Ga#3": -0.31}, "isotopes_in_r²SCAN": [{"change": "D in place of H at H#1", "wavenumber_cm⁻¹": 1428, "shift_cm⁻¹": -575.3, "ratio_of_H's_to_D's": 1.403}], "anharmonic_in_r²SCAN": {"fundamental_cm⁻¹": 1954, "change_from_the_harmonic_%": -2.4, "first_overtone_cm⁻¹": 3862, "fundamental_with_D_cm⁻¹": 1402, "ratio_of_H's_to_D's": 1.393, "change_in_Ge#2–H#1_in_Å_and_energy_in_eV": ["-0.330 1.306", "-0.165 0.255", "0.000 0.000", "0.165 0.162", "0.330 0.537", "0.495 1.012"], "notes": ["Of the terms that are left out, the neighbours' giving way to its mean pull would by itself lower it by roughly 2%."]}, "by_method_cm⁻¹": {"r²SCAN": 2003, "HSE06": 2000, "PBEsol": 1891, "RPBE": 1953}, "methods'_range_as_%_of_their_mean": 5.7}, {"r²SCAN_wavenumber_cm⁻¹": 1384, "degeneracy": 1, "lies": "71% above the host's phonon bands", "motion": "It mainly stretches Ga#3–H#1.", "shares_of_its_kinetic_energy": {"H#1": 0.95}, "moves_for_a_longest_of_1": {"H#1": "-0.79 -0.60 -0.13"}, "changes_of_bonds_with_those_moves": {"H#1–Ga#3": 0.95}, "isotopes_in_r²SCAN": [{"change": "D in place of H at H#1", "wavenumber_cm⁻¹": 1010, "shift_cm⁻¹": -373.9, "ratio_of_H's_to_D's": 1.37}], "by_method_cm⁻¹": {"r²SCAN": 1384, "HSE06": 1381, "PBEsol": 1281, "RPBE": 1348}, "methods'_range_as_%_of_their_mean": 7.6}, {"r²SCAN_wavenumber_cm⁻¹": 1123, "degeneracy": 1, "lies": "39% above the host's phonon bands", "motion": "H#1 moves across its bonds to Ge#2 and Ga#3: a bend, or wag.", "shares_of_its_kinetic_energy": {"H#1": 0.91}, "moves_for_a_longest_of_1": {"H#1": "0.19 -0.03 -0.98"}, "isotopes_in_r²SCAN": [{"change": "D in place of H at H#1", "no_value": "It then mixes with other modes, or no longer counts as local."}], "by_method_cm⁻¹": {"r²SCAN": 1123, "HSE06": 1111, "PBEsol": 1045, "RPBE": 1067}, "methods'_range_as_%_of_their_mean": 7.2}], "light_atoms_in_r²SCAN": [{"atom": "H#1", "neighbours_Å": {"Ge#2": 1.57, "Ga#3": 1.825}, "angle_between_them_°": 107, "principal_axes": [{"axis": "-0.59 0.79 -0.14", "force_constant_eV/Å²": 14.7, "own_wavenumber_cm⁻¹": 1989, "quartiles_cm⁻¹": [2000, 2000, 2000]}, {"axis": "0.78 0.61 0.12", "force_constant_eV/Å²": 6.8, "own_wavenumber_cm⁻¹": 1354, "quartiles_cm⁻¹": [1380, 1380, 1380]}, {"axis": "-0.18 0.04 0.98", "force_constant_eV/Å²": 4.37, "own_wavenumber_cm⁻¹": 1086, "quartiles_cm⁻¹": [1120, 1120, 1120]}], "harmonic_zero_point_energy_saved_by_D_meV": 79}], "bonds_by_method_Å": {"H#1–Ge#2": {"r²SCAN": 1.57, "HSE06": 1.572, "PBEsol": 1.588, "RPBE": 1.577}}, "host_crystal": {"primitive_cell_Å": ["0.0000 3.0398 0.0000", "-1.3888 0.0000 5.6410", "6.1283 -1.5199 0.0022"], "supercell_matrices": {"80 sites": [[-1, 1, -1], [2, 0, -1], [-3, -1, -1]]}}, "run_times": ["r²SCAN relaxation, force constants and local modes, in VASP, in the small cell (81 atoms): 3,338 s on 16 vCPUs (AMD EPYC).", "HSE06 relaxation and displacements, in VASP, in the small cell (81 atoms): 4,488 s on 32 vCPUs (AMD EPYC).", "PBEsol relaxation and displacements, in VASP, in the small cell (81 atoms): 821 s on 16 vCPUs (AMD EPYC).", "RPBE relaxation and displacements, in VASP, in the small cell (81 atoms): 837 s on 16 vCPUs (Intel Xeon).", "r²SCAN single point at another spin, in VASP, in the small cell (81 atoms): 317 s on 16 vCPUs (AMD EPYC)."]}